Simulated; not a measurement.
{"reaction": "Ga(CH3)3 + CH3CH2OH → Ga(CH3CH2O)(CH3)2 + CH4", "what": "Protolysis in the gas: the CH3CH2O of CH3CH2OH takes the place of CH3 on Ga, and that leaves with its H.", "about": "One reaction of two uncharged molecules in the gas. The first is a precursor for atomic layer or chemical vapour deposition, a fragment of one or the product of its earlier exchanges, and the other a co-reactant, etchant, by-product or radical that it may meet. Such reactions run where doses overlap, and are only analogues of those on a surface. The reaction was listed by rule, so the same pair may react faster in another way, and its molecules may never have been made. Each is taken as a monomer, though some, such as BH3 and many of Al's, dimerise. Formulas show which atoms are joined, and no multiple bonds.", "method": {"program": "PySCF 2.15.1, in Gaussian basis sets with density fitting. Elements beyond Kr have scalar-relativistic core potentials, and lighter ones no relativity.", "search": "The learned potential OrbMol-v2 searched each molecule's shapes, conformers and spins. It sought the path from random guesses with the bonds half made, and by drawing the free molecules together, and followed each saddle down on both sides. Isomers of one complex are taken to interconvert freely.", "structures": "The lowest few forms of each molecule and the lowest path's saddles were relaxed in ωB97X-D3(BJ), in def2-TZVP with def2-SVP on C and H. So were that path's intermediates, and the reactants' complex and the deepest one where the potential binds them by over 34 kJ/mol, in one whole spin. That functional also gave the harmonic vibrations (by finite differences), the dipoles, the Mayer bond orders and the Hirshfeld charges, whose free atoms are spherical, spin-restricted Hartree–Fock ones.", "energies": "Single points on those structures in def2-TZVPD, with no counterpoise correction. ωB97M-V is the main method, and each molecule has the spin that is lowest in it. Open shells are unrestricted, and so is a singlet saddle, pair's complex or molecule with a partly filled d shell, where ωB97X-D3(BJ) finds that lower. Those states were tested for stability only in that functional, from which the others start. The d⁰ molecules of Cr, Ru and Os were tested too, unless a doubt says otherwise, but are taken as open shells only where all four functionals prefer that by 8 kJ/mol or more, since exact exchange favours it. Other singlet molecules are restricted and untested. r²SCAN has no exact exchange, and usually puts barriers too low. Spin–orbit coupling is left out, but for the levels of free O, OH and halogen atoms, which are from separate first-order PBE0 runs in our DFT code.", "CCSD(T)": "On restricted Hartree–Fock orbitals with a frozen core, in def2-TZVPP, plus MP2's change on going to def2-QZVPP. It isn't extrapolated to a complete basis. Transition metals' outer s and p shells, and the d shells of Ga to Br and In to I, are correlated in these valence bases with no counterpoise correction, which overbinds their saddles and complexes (by up to 26 kJ/mol, or 39%, in a few tests in MP2).", "thermal_terms": "Ideal gases at 1 bar, of rigid rotors with unscaled harmonic vibrations, each in one conformer. The entropy of modes under about 100 cm⁻¹ is damped by Grimme's formula. All the methods share these terms.", "rates": "Transition-state theory from the free reactants over each saddle, with Eckart's tunnelling. That is in series with their meeting, as hard spheres 5 Å across, and with the products' parting, by detailed balance with such a meeting (or for a single product, with its falling apart at kT/h). They're forward rates, in the limit of high pressure, with any complex in a steady state. An error of 10 kJ/mol changes one eightfold at 300 °C. The shared entropies' error can be tenfold too, and isn't in the spread."}, "known_errors": ["Against measurements on small molecules, ωB97M-V missed three of our five marks. Its reaction enthalpies are off by 7 kJ/mol on average (8%) in 27 cases with no transition metal, which passed, and by 20 (24%) in 14 with one, which missed. Its 16 rates of abstraction are off threefold on average, which passed. Its 12 other rates are off twentyfold, and their changes between like cases by 106%, which missed. The worst are its only two of transition metals: Ti(NMe2)4 with NH3 is ten million times too slow, for no known reason, and Fe(CO)4 with H2, which changes spin, 20,000 times too fast. Its 20 activation energies are off by 7 kJ/mol (42%), which missed. In that order CCSD(T), which lacks that Ti case, is off by 6%, 16%, elevenfold, eightfold and 21%. Four more cases have no calculated rate. Nearly all the rates are of silanes and germanes, and none is of Mo, W, Ru, Rh or Ir, nor of an exchange between centres, a silylation, an addition to an oxo or a transfer of O.", "In 47 random cases with a rate, most of them small, a separate search from other random starts gave one over ten times higher in 1 (2%), by 300,000 times, and over ten times lower in 2.", "DFT refines only the potential's lowest saddle for a stage, unless that fails. "], "molecules": {"Ga(CH3)3": {"spin": "singlet", "reacting_bonds": ["Ga–C 1.97 Å, order 1.03"], "charges_e": ["Ga +0.52"], "dipole_D": 0.0, "symmetry_number": 6}, "CH3CH2OH": {"spin": "singlet", "reacting_bonds": ["H–O 0.96 Å, order 0.98"], "dipole_D": 1.66, "symmetry_number": 1}, "Ga(CH3CH2O)(CH3)2": {"spin": "singlet", "reacting_bonds": ["Ga–O 1.80 Å, order 1.03"], "charges_e": ["Ga +0.56"], "dipole_D": 1.61, "symmetry_number": 1}, "CH4": {"spin": "singlet", "reacting_bonds": ["H–C 1.10 Å, order 1.00"], "dipole_D": 0.0, "symmetry_number": 12}}, "reaction_enthalpy_at_298_K_kJ_mol": {"ωB97M-V": -89.1, "PW6B95-D3(BJ)": -92.4, "PBE0-D3(BJ)": -85.6, "r²SCAN-D4": -96.4, "CCSD(T)": -91.7, "range": "10.8 kJ/mol, 12% of their mean size", "signs": "agree"}, "of_which_zero_point_kJ_mol": 0.2, "reaction_entropy_at_298_K_J_mol_K": -22.1, "ωB97M-V_reaction_free_energy_at_1_bar_kJ_mol": {"100 °C": -80.6, "200 °C": -78.0, "300 °C": -75.2, "400 °C": -72.3}, "paths": [{"whole_spin": "singlet", "tries": 176, "path": "The lowest found. A lower one may exist.", "stages": [{"saddle_between": "the reactants' complex and the products' complex, by descents on the potential, whose saddle is like this one", "imaginary_mode_cm-1": "1375i", "enthalpy_over_the_free_reactants_at_298_K_kJ_mol": {"ωB97M-V": 30.2, "PW6B95-D3(BJ)": 32.1, "PBE0-D3(BJ)": 22.9, "r²SCAN-D4": 10.4, "CCSD(T)": 28.9, "range": "21.7 kJ/mol, 87% of their mean size", "signs": "agree"}, "of_which_zero_point_kJ_mol": -3.9, "entropy_at_298_K_J_mol_K": -170.4, "parting": ["Ga–C 2.22 Å, order 0.56", "H–O 1.22 Å, order 0.44"], "forming": ["Ga–O 2.00 Å, order 0.51", "H–C 1.43 Å, order 0.44"], "other_bonds_between_the_two": ["Ga–H 1.86 Å, order 0.12"], "charge_on_the_first_reactants_atoms_e": 0.04, "structure_Å": "Ga 0.00 0.00 0.00; C 0.18 -2.13 0.59; H 1.04 -2.54 1.15; H -0.32 -2.94 0.04; H -0.54 -1.81 1.37; C -1.76 0.25 -0.83; H -1.94 -0.46 -1.65; H -2.56 0.10 -0.08; H -1.88 1.27 -1.24; C 0.92 1.11 1.32; H 1.88 0.67 1.60; H 1.11 2.12 0.92; H 0.32 1.23 2.24; C 0.89 0.33 -3.42; H 0.65 0.14 -4.47; H 1.83 0.89 -3.37; H 0.09 0.97 -3.00; C 1.00 -0.97 -2.64; H 0.05 -1.53 -2.69; H 1.78 -1.61 -3.09; O 1.35 -0.72 -1.28; H 0.92 -1.54 -0.49"}], "lowest_complexes_found": [{"what": "the reactants' complex", "enthalpy_over_the_free_reactants_at_298_K_kJ_mol": {"ωB97M-V": -54.1, "PW6B95-D3(BJ)": -48.3, "PBE0-D3(BJ)": -49.4, "r²SCAN-D4": -55.4, "range": "7.1 kJ/mol, 14% of their mean size", "signs": "agree"}, "entropy_at_298_K_J_mol_K": -157.8, "parting": ["Ga–C 1.99 Å, order 1.00", "H–O 0.97 Å, order 0.94"], "forming": ["Ga–O 2.21 Å, order 0.26", "H–C 2.79 Å, order 0.00"], "charge_on_the_first_reactants_atoms_e": -0.23}]}], "rates": {"°C": [100, 200, 300, 400], "log10_rate_constant_cm3_per_molecule_and_s": {"ωB97M-V": [-19.0, -18.1, -17.5, -17.0], "PW6B95-D3(BJ)": [-19.3, -18.3, -17.7, -17.2], "PBE0-D3(BJ)": [-18.0, -17.3, -16.8, -16.5], "r²SCAN-D4": [-16.4, -16.0, -15.7, -15.5], "CCSD(T)": [-18.8, -18.0, -17.4, -16.9], "range": [2.9, 2.3, 2.0, 1.7]}, "ωB97M-V_log10_chance_per_collision": [-9.6, -8.8, -8.2, -7.7], "ωB97M-V_limited_at_300_°C_by": "a saddle", "ωB97M-V_tunnelling_factor_at_the_highest_saddle": [3.6, 2.2, 1.7, 1.5]}, "run_times": ["search over shapes, conformers and spins, with the learned potential OrbMol-v2, 4 runs (5 to 17 atoms): 9 to 48 s each on 4 vCPUs (Intel Xeon).", "ωB97X-D3(BJ) relaxations and vibrations, and single points in four functionals, in PySCF, 3 runs (5 to 13 atoms): 15 to 341 s each on 4 vCPUs (AMD EPYC, Intel Xeon).", "ωB97X-D3(BJ) relaxations and vibrations, and single points in four functionals, in PySCF (17 atoms): 996 s on 8 vCPUs (Intel Xeon).", "search for a reaction's path, with the learned potential OrbMol-v2, 2 runs (22 atoms): 533 to 563 s each on 16 vCPUs (AMD EPYC).", "ωB97X-D3(BJ) saddle search and vibrations, and single points in four functionals, in PySCF (22 atoms): 1,770 s on 8 vCPUs (AMD EPYC).", "ωB97X-D3(BJ) relaxation of a complex, its vibrations, and single points in four functionals, in PySCF (22 atoms): 1,940 s on 8 vCPUs (AMD EPYC).", "CCSD(T) in a triple-zeta basis, and MP2 in that and a quadruple-zeta one, in PySCF (22 atoms): 7,190 s on 32 vCPUs (AMD EPYC).", "CCSD(T) in a triple-zeta basis, and MP2 in that and a quadruple-zeta one, in PySCF (13 atoms): 567 s on 8 vCPUs (Intel Xeon).", "CCSD(T) in a triple-zeta basis, and MP2 in that and a quadruple-zeta one, in PySCF, 2 runs (5 to 9 atoms): 7 to 73 s each on 4 vCPUs (AMD EPYC, Intel Xeon).", "CCSD(T) in a triple-zeta basis, and MP2 in that and a quadruple-zeta one, in PySCF (17 atoms): 2,862 s on 16 vCPUs (Intel Xeon)."]}